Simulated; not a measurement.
{"title": "Nb dissolved in NiSi", "series": ["Guests in NiSi, between the sites", "Guests in NiSi, on the Ni site", "Guests in NiSi, on the Si site", "Nb in silicides, between the sites", "Nb in silicides, on a metal's site", "Nb in silicides, on a non-metal's site"], "method": "Plane-wave PAW DFT in our DFT code, in a neutral periodic cell of the ideal crystal, of fixed size, at 0 K, with no zero-point energy or spin–orbit coupling. The learned potential PET-MAD-S 1.6 proposed starting structures, and gives none of the values. r²SCAN relaxed them with quicker settings: a 2×2×2 k-mesh, a smearing of 0.2 eV, coarser grids, larger cores for a host's late metals, and plane waves that fade out around 390 eV. r²SCAN's energies are single points at those structures, on a 6×6×6 mesh (interpolated from a coarser one) with that cutoff at 510 eV and a search for lower electronic and magnetic states, and are extrapolated from a smearing of 0.1 eV to none. PBEsol, RPBE and optB86b-vdW gave single points on the coarse mesh, with spin only where r²SCAN has moments and with those structures stretched to each one's own lattice, and take r²SCAN's correction for the mesh.", "definitions": "A solution energy is that of putting one guest atom in the crystal, and is positive where that costs energy. The guest comes from body-centred cubic Nb. A removed host atom goes to a reservoir at either of two limits. Each is where the host meets that pure element (face-centred cubic Ni; diamond-cubic Si) or, if that comes first, where the other element's vacancies cost nothing. Each method has its own limits, which are named as in r²SCAN. These are outer bounds, which ignore antisites, the host's other compounds and any that the guest would form. A relaxation volume is by how much the defect would swell the crystal at a fixed shape (which the bulk modulus also assumes), from the cell's pressure. The strain energy is roughly what that swelling would take off the solution energy, and hasn't been taken off. A route's highest saddle includes the making of any vacancy, and so is its activation energy in equilibrium, along its easiest direction. Routes and sites that aren't listed aren't compared, and may be lower.", "known_errors": "These solution energies haven't been checked against measurements. Interstitials' barriers in compounds haven't been checked against measurements. In tests, a final mesh 1.6 times as dense moved 9 solution energies by 0.03 eV on average (0.9% of their size, and 0.06 eV at most). Cells of twice the size moved 15 solution energies by 0.05 eV on average (1.4% of their size, and 0.19 eV at most). VASP in our DFT code's place moved 9 solution energies by 0.01 eV on average (0.3% of their size, and 0.03 eV at most).", "doubts": ["Some of these results are doubtful; see the notes after them."], "host": {"name": "NiSi", "structure": "MnP type", "space_group": "Pnma (62)", "r²SCAN lattice constants, Å": [5.113, 3.343, 5.57], "r²SCAN bulk modulus, GPa": 182, "supercell": "96 sites, at least 11.14 Å from their images", "formation energy, eV per atom": {"r²SCAN": -0.47, "PBEsol": -0.59, "RPBE": -0.46, "optB86b-vdW": -0.49}, "r²SCAN mean Bader charges, e": {"Ni": -0.53, "Si": 0.53}, "r²SCAN chemical potentials, in eV from the pure elements'": {"Ni-rich": {"Ni": 0.0, "Si": -0.95}, "Si-rich": {"Ni": -0.95, "Si": 0.0}}}, "sites": {"on the Ni site": {"solution energy, eV": {"against pure Ni": {"r²SCAN": 1.93, "PBEsol": 2.02, "RPBE": 1.65, "optB86b-vdW": 1.82}, "Ni-rich": {"r²SCAN": 1.93, "PBEsol": 2.02, "RPBE": 1.65, "optB86b-vdW": 1.82}, "Si-rich": {"r²SCAN": 0.98, "PBEsol": 0.84, "RPBE": 0.73, "optB86b-vdW": 0.84}}, "agreement": "r²SCAN, PBEsol, RPBE and optB86b-vdW put its value against pure Ni from 1.65 to 2.02 eV, a spread of 19% of r²SCAN's value.", "in r²SCAN": {"guest's nearest atoms' distances, Å": {"Si": [2.42, 2.49, 2.49, 2.52, 2.52, 2.57], "Ni": [2.66, 2.67, 2.68, 2.83]}, "guest's Bader charge, e": 0.86, "guest's Bader volume, Å³": 13.1, "guest's moment, μB": 0.0, "relaxation volume, Å³": 11.6, "those distances in the perfect crystal, Å": {"Si": [2.26, 2.31, 2.31, 2.36, 2.39, 2.39], "Ni": [2.65, 2.65, 2.69, 2.69]}, "guest's distance from the site, Å": 0.25, "largest move of a host atom, Å": 0.22, "strain energy of the fixed cell, eV": 0.07, "atoms around the guest (x y z from it, Å)": "Si 1.93 -0.01 1.46; Si -1.63 -1.84 0.40; Si -1.63 1.84 0.40; Si 1.09 1.63 -1.58; Si 1.09 -1.64 -1.58; Si -0.77 0.00 -2.45; Ni -2.51 0.00 -0.87; Ni 0.19 1.79 1.97; Ni 0.19 -1.81 1.97; Ni 2.71 0.00 -0.84; Si -0.74 -0.01 3.08; Ni 0.12 3.23 -0.25; Ni 0.12 -3.24 -0.25"}}, "on the Si site": {"solution energy, eV": {"against pure Si": {"r²SCAN": 1.84, "PBEsol": 2.02, "RPBE": 1.74, "optB86b-vdW": 1.82}, "Ni-rich": {"r²SCAN": 0.9, "PBEsol": 0.84, "RPBE": 0.82, "optB86b-vdW": 0.84}, "Si-rich": {"r²SCAN": 1.84, "PBEsol": 2.02, "RPBE": 1.74, "optB86b-vdW": 1.82}}, "agreement": "r²SCAN, PBEsol, RPBE and optB86b-vdW put its value against pure Si from 1.74 to 2.02 eV, a spread of 15% of r²SCAN's value.", "in r²SCAN": {"guest's nearest atoms' distances, Å": {"Ni": [2.4, 2.4, 2.55, 2.55, 2.55, 2.55, 3.08], "Si": [2.72, 2.72, 2.88, 3.02, 3.08, 3.09]}, "guest's Bader charge, e": 1.28, "guest's Bader volume, Å³": 12.9, "guest's moment, μB": 0.0, "relaxation volume, Å³": 6.4, "those distances in the perfect crystal, Å": {"Ni": [2.26, 2.31, 2.31, 2.36, 2.39, 2.39], "Si": [2.65, 2.65]}, "guest's distance from the site, Å": 0.33, "largest move of a host atom, Å": 0.32, "strain energy of the fixed cell, eV": 0.02, "atoms around the guest (x y z from it, Å)": "Ni 0.91 -1.96 -1.04; Ni 0.91 1.97 -1.04; Ni -1.81 -1.77 -0.26; Ni 0.71 0.01 2.45; Ni -1.81 1.78 -0.26; Ni -1.84 0.01 1.77; Si 1.67 -1.74 1.25; Si 1.67 1.75 1.25; Si 2.43 0.00 -1.55; Si -2.64 0.00 -1.46; Ni 0.71 0.01 -3.00; Si -0.85 -1.70 -2.43; Si -0.85 1.71 -2.43; Si -0.17 -3.35 0.36; Si -0.17 3.36 0.36"}}, "added, as an interstitial": {"solution energy, eV": {"r²SCAN": 2.48, "PBEsol": 2.55, "RPBE": 2.18, "optB86b-vdW": 2.34}, "agreement": "r²SCAN, PBEsol, RPBE and optB86b-vdW put it from 2.18 to 2.55 eV, a spread of 15% of r²SCAN's value.", "in r²SCAN": {"form": "The guest is on a site of Ni, 0.16 Å from its centre. An atom of Ni (2.7 Å from the guest) lies off the sites, 2.12 Å from an atom of Si.", "guest's nearest atoms' distances, Å": {"Si": [2.42, 2.5, 2.5, 2.62, 2.63, 2.72], "Ni": [2.66, 2.67, 2.7, 2.7, 2.8]}, "guest's Bader charge, e": 0.95, "guest's Bader volume, Å³": 13.2, "guest's moment, μB": 0.0, "relaxation volume, Å³": 24.8, "atoms around the guest (x y z from it, Å)": "Si 1.85 -0.01 1.55; Si -1.66 -1.81 0.48; Si -1.66 1.81 0.49; Si 1.16 1.88 -1.41; Si 1.15 -1.89 -1.42; Ni 1.12 -0.01 -2.42; Ni -2.55 0.00 -0.78; Ni 0.14 1.77 2.02; Ni 0.14 -1.79 2.02; Si -1.04 0.00 -2.51; Ni 2.72 0.00 -0.65; Si -0.80 -0.01 3.13; Ni 0.04 3.29 -0.13; Ni 0.04 -3.30 -0.13", "strain energy of the fixed cell, eV": 0.31}}}, "compared": {"Ni-rich": {"lowest of these sites": {"r²SCAN": "Si site", "PBEsol": "Si site", "RPBE": "Si site", "optB86b-vdW": "Si site"}, "each route's highest saddle over the guest on its lowest site, eV": {"as an interstitial": {"r²SCAN": 4.09, "PBEsol": 4.13, "RPBE": 3.7, "optB86b-vdW": 3.96}}}, "Si-rich": {"lowest of these sites": {"r²SCAN": "Ni site", "PBEsol": "Ni site", "RPBE": "Ni site", "optB86b-vdW": "Ni site"}, "each route's highest saddle over the guest on its lowest site, eV": {"as an interstitial": {"r²SCAN": 4.0, "PBEsol": 4.13, "RPBE": 3.79, "optB86b-vdW": 3.96}}}}, "notes_on_the_results": {"doubts": ["The route as an interstitial has doubts, which its own record lists."]}, "run_times": ["r²SCAN relaxation of the perfect supercell, in our DFT code (96 atoms): 26 s on 16 vCPUs (AMD EPYC).", "r²SCAN single points at the full cutoff, on the fine mesh with a search for lower electronic states, and on the coarse mesh, in our DFT code, 11 runs (96 to 97 atoms): 879 to 2,770 s each on 16 vCPUs (AMD EPYC, Intel Xeon).", "single points in PBEsol, RPBE, optB86b-vdW, in our DFT code, 4 runs (96 to 97 atoms): 66 to 1,080 s each on 8 vCPUs (AMD EPYC, AMD EPYC 9755).", "relaxations of a reference crystal or molecule in each functional, in our DFT code, 8 runs (1 to 8 atoms): 6 to 66 s each on 8 vCPUs (AMD EPYC).", "a search for single sites' forms with the learned potential PET-MAD-S 1.6, which only proposes structures, 2 runs (96 atoms): 85 to 103 s each on 4 vCPUs (AMD EPYC).", "r²SCAN relaxations of one site, in our DFT code, 2 runs (96 atoms): 57 to 65 s each on 8 vCPUs (AMD EPYC).", "a search for forms and paths with the learned potential PET-MAD-S 1.6, which only proposes structures, 2 runs (97 atoms): 1,261 to 1,719 s each on 8 vCPUs (AMD EPYC).", "a stretch of the search for the lowest path, which is many r²SCAN relaxations and elastic bands, in our DFT code, 3 runs (97 atoms): 1,717 to 3,195 s each on 16 vCPUs (AMD EPYC, Intel Xeon)."]}